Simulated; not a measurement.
{"property": "local vibrational modes of a defect", "host": "zinc-blende CdTe", "formula": "CdTe", "defect": "In on a site of Cd paired with an interstitial H", "symbol": "In_Cd–H_i", "charge": "0", "space_group_of_the_host": "F-43m", "series": ["Local modes of an interstitial H paired with another defect, in zinc-blende CdTe", "Local modes of In_Cd–H_i in zinc-blende CdTe, by charge", "Local modes of In_Cd–H_i(0) across hosts"], "method": "Every value is calculated by DFT, and not measured, in the plane-wave PAW program VASP 6.6.1, and is in the meta-GGA r²SCAN unless it's under another method's name. The cell has 64 sites, on the lattice of r²SCAN in our DFT code, with a shifted 2×2×2 k-mesh, a cutoff of 500 eV and the PAW files Cd_GW, H_GW, In_d and Te_GW. Each run began with a rough one in PBEsol. The form and spin that it starts from were the lowest at this charge in HSE06, in a search of many sites, shapes and spins in our DFT code, on an earlier build, in which this charge is stable for some Fermi levels. That leaves out states whose carrier spreads into the host's bands. Such a search misses a lower form in about 4% of cases. r²SCAN relaxed that start, and moved the light atom (H#1) by ±0.02 Å along three axes. The other force constants began as the perfect supercell's in r²SCAN, with guessed springs for new bonds. Those that a local mode needs were then calculated, by further moves along it, until at least 95% of it lay along calculated moves. That analysis is by our own code. To compare methods, r²SCAN, the screened hybrid HSE06 and the GGAs PBEsol and RPBE were each set to relax the defect in a cell of 64 sites with one k-point, and to move it there along the highest of those modes, up to three (only the highest of a degenerate set), allowing for a small change in their shape. All keep that one lattice. Each method's own would change its values. A stretch's anharmonic levels solve Schrödinger's equation on r²SCAN's curve along that mode alone. That leaves out its coupling to bends, rotation and the neighbours' own motion, which matters most for H between two atoms or in a strong hydrogen bond. There is no dispersion term, spin–orbit coupling, temperature or zero-point expansion of the lattice.", "lab_check": "For modes of H, r²SCAN passed a check against 43 measured lines, mostly stretches, in Si, Ge, III–V and II–VI compounds and oxides. Taking the anharmonic fundamental where one is given, it was 3.3% off on average and 12% at worst, and its changes between defects in one host were 15% off, with the right sign in all 61 that were over 3%. Ten of those stretches have only a harmonic value, which was 5% too high on average. With the same anharmonic shifts, HSE06 was about 4% off (mostly too high), PBEsol 6% (mostly too low) and RPBE 3%. Over both H and heavier atoms, 45 isotope shifts were 4.6% off. Most of the measured lines were read in abstracts, reviews and tables, and no mode in a gap of the host's bands was among them.", "known_error": "No larger cell was tried in this host. In silicon, a cell of this size with this k-mesh mostly gave wavenumbers up to 3% lower than one of 216 sites, and another structure for H beside Pt or Ag. Harder PAW files at 950 eV changed 115 defects' modes by 0.5% on average and 7% at most. Moving every atom changed three defects' by at most 0.2%. A mode near a band's edge can count as local in one cell and not in another, and one can be missed if it's weakly localised, above all in a gap, or if it lies mostly on a displaced neighbour. Under 1,000 cm⁻¹ HSE06's values, which come from its forces, are now and then rough. ", "definitions": "A local mode here lies outside the perfect crystal's phonon bands (over 1% above their top, or in a gap and 2.5% clear of them), and has at least 30% of its kinetic energy on the light atoms and their neighbours. The defect's other atoms may have modes of their own, which are given apart, and only where they were calculated and lie over 2% above the bands. The point group is that of the atoms within about 3 Å of the defect, to 0.05 Å. Modes that it makes degenerate are given as one, at their mean, since the cell's shape and its k-points can split them, and can lower the point group too. Wavenumbers are harmonic unless they're called anharmonic, and are for each element's commonest isotope. Whether a mode shows in infrared absorption or Raman scattering isn't calculated. A light atom's force constants and own wavenumbers are with every other atom held, along its three principal axes, and aren't lines of a spectrum. Its quartiles are those of the wavenumbers among which its kinetic energy along that axis is shared once all atoms move. Inside the host's bands these are rough, since they rest mostly on the perfect crystal's force constants, and are no sharp lines. A small v is a vacancy.", "structure_in_r²SCAN": {"shape": "One H lies between the sites, with 1 In at 1.78 Å, 3 Cd at 2.85 Å and 3 Te at 3.28 Å. One In lies between the sites, with 1 H at 1.78 Å and 4 Te at 2.83 to 3.56 Å. A 4-fold site of Cd is empty, 2.84 Å from the H and 1.07 Å from the In. Those two atoms are 1.78 Å apart.", "point_group": "C3v", "atoms_Å": {"H#1": "0.000 0.000 0.000", "In#2": "1.026 -1.025 -1.025", "Te#3": "3.421 0.046 0.046", "Te#4": "-0.046 -3.421 0.045", "Te#5": "-0.046 0.046 -3.420"}, "largest_force_left_eV/Å": 0.005}, "electrons_in_r²SCAN": {"net_spin_μB": 0, "least_gap_within_one_spin_at_the_k_point_eV": 1.99, "energies_of_other_net_spins_above_it_unrelaxed_with_64_sites_and_one_k_point_eV": {"2 μB": 2.01}}, "top_of_the_host's_phonon_bands_in_r²SCAN": "158 cm⁻¹, from the force constants of a perfect cell of 216 sites. Those lack the long-range field of the longest longitudinal optical waves, which may lie higher, or in a gap. Without that field a gap among the optical bands can also close, and a mode in it then isn't listed.", "local_modes": [{"r²SCAN_wavenumber_cm⁻¹": 1604, "degeneracy": 1, "lies": "913% above the host's phonon bands", "motion": "It mainly stretches In#2–H#1.", "shares_of_its_kinetic_energy": {"H#1": 0.99}, "moves_for_a_longest_of_1": {"H#1": "-0.58 0.58 0.58"}, "changes_of_bonds_with_those_moves": {"H#1–In#2": 1.01}, "direction_of_H#1's_move": "0° from a ⟨111⟩ direction", "isotopes_in_r²SCAN": [{"change": "D in place of H at H#1", "wavenumber_cm⁻¹": 1139, "shift_cm⁻¹": -465.4, "ratio_of_H's_to_D's": 1.409}], "anharmonic_in_r²SCAN": {"fundamental_cm⁻¹": 1549, "change_from_the_harmonic_%": -3.4, "first_overtone_cm⁻¹": 3045, "fundamental_with_D_cm⁻¹": 1111, "ratio_of_H's_to_D's": 1.395, "change_in_In#2–H#1_in_Å_and_energy_in_eV": ["-0.369 1.118", "-0.185 0.211", "0.000 0.000", "0.185 0.126", "0.369 0.404", "0.554 0.741"]}, "by_method_with_64_sites_and_one_k_point_cm⁻¹": {"r²SCAN": 1615, "HSE06": 1609, "PBEsol": 1522, "RPBE": 1538}, "methods'_range_as_%_of_their_mean": 5.9}, {"r²SCAN_wavenumber_cm⁻¹": 561, "degeneracy": 2, "split_in_this_cell_into_cm⁻¹": [562, 560], "lies": "254% above the host's phonon bands", "motion": "H#1 moves across its bond to In#2: a bend, or wag.", "shares_of_its_kinetic_energy": {"H#1": 0.99}, "isotopes_in_r²SCAN": [{"change": "D in place of H at H#1", "wavenumber_cm⁻¹": 399, "shift_cm⁻¹": -162.4, "ratio_of_H's_to_D's": 1.407}], "by_method_with_64_sites_and_one_k_point_cm⁻¹": {"r²SCAN": 565, "HSE06": 571, "PBEsol": 514, "RPBE": 534}, "methods'_range_as_%_of_their_mean": 10.4}, {"r²SCAN_wavenumber_cm⁻¹": 168, "degeneracy": 2, "split_in_this_cell_into_cm⁻¹": [168, 168], "lies": "6% above the host's phonon bands, but so near them that the longest longitudinal optical waves, which the cell lacks, may reach it", "motion": "It's mostly a motion of other atoms, with under a tenth of its kinetic energy on H#1.", "shares_of_its_kinetic_energy": {"In#2": 0.45, "Te#4": 0.13, "Te#3": 0.12, "Te#5": 0.12}, "by_method_with_64_sites_and_one_k_point_cm⁻¹": {"r²SCAN": 168, "HSE06": 170, "PBEsol": 161, "RPBE": 167}, "methods'_range_as_%_of_their_mean": 5.5}], "light_atoms_in_r²SCAN": [{"atom": "H#1", "neighbours_Å": {"In#2": 1.776}, "principal_axes": [{"axis": "-0.58 0.58 0.58", "force_constant_eV/Å²": 9.47, "own_wavenumber_cm⁻¹": 1598, "quartiles_cm⁻¹": [1600, 1600, 1600]}, {"axis": "-0.49 -0.81 0.32", "force_constant_eV/Å²": 1.16, "own_wavenumber_cm⁻¹": 560, "quartiles_cm⁻¹": [560, 560, 560]}, {"axis": "0.65 -0.10 0.75", "force_constant_eV/Å²": 1.15, "own_wavenumber_cm⁻¹": 558, "quartiles_cm⁻¹": [560, 560, 560]}], "harmonic_zero_point_energy_saved_by_D_meV": 49}], "bonds_by_method_with_64_sites_and_one_k_point_Å": {"H#1–In#2": {"r²SCAN": 1.775, "HSE06": 1.776, "PBEsol": 1.788, "RPBE": 1.791}}, "host_crystal": {"primitive_cell_Å": ["3.2787 -3.2787 0.0000", "-3.2787 0.0000 -3.2787", "3.2787 3.2787 0.0000"], "supercell_matrices": {"64 sites": [[-2, -4, -2], [-2, 0, 2], [-2, 0, -2]]}}, "run_times": ["r²SCAN relaxation, force constants and local modes, in VASP, in the small cell, on a 2×2×2 k-mesh (65 atoms): 6,398 s on 32 vCPUs (AMD EPYC).", "r²SCAN relaxation and displacements, in VASP, in the small cell (65 atoms): 741 s on 32 vCPUs (Intel Xeon).", "HSE06 relaxation and displacements, in VASP, in the small cell (65 atoms): 4,559 s on 32 vCPUs (AMD EPYC).", "PBEsol relaxation and displacements, in VASP, in the small cell (65 atoms): 417 s on 32 vCPUs (AMD EPYC).", "RPBE relaxation and displacements, in VASP, in the small cell (65 atoms): 612 s on 32 vCPUs (AMD EPYC).", "r²SCAN single point at another spin, in VASP, in the small cell (65 atoms): 137 s on 32 vCPUs (Intel Xeon)."]}